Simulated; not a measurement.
{"property": "segregation of a dopant, solute or vacancy to a planar fault", "host": "InP", "host_structure": "zinc-blende", "fault": "intrinsic stacking fault on (1 1 1)", "guest": "interstitial Cu, at a charge of +1", "series": ["Interstitials at the intrinsic stacking fault on (1 1 1) in zinc-blende InP"], "definition": "A segregation energy is that of the cell with the guest at a site, less that with it at the reference, 11.8 Å from the fault's middle. A negative one means that the fault binds the guest. The cell has a uniform background of opposite charge, and no free carriers. The record is for this charge alone, which needn't be the stable one. The fault is polar: in r²SCAN an electron's potential energy steps by +0.033 eV across it, as the height rises towards the cation face. So a positive guest lies 0.033 eV higher anywhere below the fault, until free carriers screen the step. Its energies are shifted to count from the crystal on the other side, with the repeated cell's own field taken out. Every method takes r²SCAN's step, so they agree more than they otherwise would. ", "method": "r²SCAN in VASP 6.6.1, with plane waves and PAW, in a fixed periodic cell of 192 sites, in which the faults lie 27 Å apart and the guest 14.6 Å from its images. The learned potential PET-MAD, which knows no charge, relaxed 24 starts, in the empty spheres and bonds near the fault and far from it. r²SCAN relaxed every atom from 19 starts, among them the potential's lowest forms, shaken and without symmetry. It took the PAW files P, In and Cu, and our own optimiser moved the atoms. Any Bader charges are critic2's, on VASP's grid, and any moments are within the PAW spheres. The plane waves had a cutoff of 370 eV, with Gaussian smearing of 0.01 eV, and energies are taken to zero width. The k-mesh was 2×2×1, shifted off Γ. Each final structure was run with and without spin, unless it had closed shells and a gap of over 0.4 eV, and the lower state kept. HSE06 and PBEsol repeated the main sites as single points on r²SCAN's structures, at 370 and 370 eV. The structures were scaled by 0.998 for PBEsol, which brings the pure host to that functional's own volume. HSE06 began from r²SCAN's spin, at the one k-point (¼, ¼, ¼) and with a coarser grid for the orbitals, and its energies add r²SCAN's change from those to its own mesh and grid. There is no spin–orbit coupling, and no vibration or temperature. Neighbours are listed out to 3.14 Å, or to 1.22 times the nearest one's distance if that is more. The clean fault's and the perfect crystal's values are from smaller cells, with their own meshes and cutoffs. VASP's warning BRMIX is harmless where it comes from starting a charged cell with neutral atoms' densities.", "known_errors": "No segregation energy has been checked against a measurement. Wider or longer cells moved ten guests' energies by 0.003 eV (3%) on average, and at most by 0.019. A search with about three times the starts, and harder shakes, changed one of 32 cases drawn at random by over 0.01 eV: an interstitial H, by 0.08. None of those guests had a lone pair. Any checks and tests that are quoted were made in another program, our DFT code, on like cells. On 33 cases in semiconductors, the two programs' segregation energies differed on average by 0.005 eV (2%) in r²SCAN and 0.004 (2%) in HSE06, and at most by 0.04 of 1.5 eV.", "segregation_energy_on_the_lowest_site_found_in_the_fault's_own_layers_eV": {"r2SCAN": -0.008, "HSE06": 0.023, "PBEsol": 0.003}, "agreement": "A method is within 0.01 of zero, so the sign is unsure. They span 0.031, or 274% of their mean size.", "sites": [{"height_ang": -0.43, "segregation_energy_eV": {"r2SCAN": -0.008, "HSE06": 0.023, "PBEsol": 0.003}, "r2SCAN": {"neighbours_ang": "3 P at 2.370, 3 In at 2.739", "bader_charge_e": 0.2, "gap_on_a_mesh_that_misses_the_band_edges_eV": 1.71}}, {"height_ang": -1.68, "segregation_energy_eV": {"r2SCAN": 0.103}, "r2SCAN": {"neighbours_ang": "1 P at 2.345, 2 P at 2.390, 1 In at 2.589, 2 In at 2.693", "bader_charge_e": 0.2, "gap_on_a_mesh_that_misses_the_band_edges_eV": 1.78}}, {"height_ang": 1.75, "segregation_energy_eV": {"r2SCAN": 0.094}, "r2SCAN": {"neighbours_ang": "1 P at 2.345, 2 P at 2.391, 1 In at 2.588, 2 In at 2.689", "bader_charge_e": 0.2, "gap_on_a_mesh_that_misses_the_band_edges_eV": 1.8}}, {"height_ang": 3.01, "segregation_energy_eV": {"r2SCAN": -0.006}, "r2SCAN": {"neighbours_ang": "3 P at 2.372, 3 In at 2.740", "bader_charge_e": 0.2, "gap_on_a_mesh_that_misses_the_band_edges_eV": 1.71}}, {"height_ang": -4.03, "segregation_energy_eV": {"r2SCAN": 0.026}, "r2SCAN": {"neighbours_ang": "3 P at 2.386, 3 In at 2.776", "bader_charge_e": 0.3, "gap_on_a_mesh_that_misses_the_band_edges_eV": 1.73}}, {"height_ang": -4.73, "segregation_energy_eV": {"r2SCAN": 0.035}, "r2SCAN": {"neighbours_ang": "1 P at 2.505, 2 P at 2.518, 1 P at 2.531, 1 In at 3.043, 2 In at 3.054, 2 In at 3.064, 1 In at 3.076", "bader_charge_e": 0.3, "gap_on_a_mesh_that_misses_the_band_edges_eV": 1.71}}, {"height_ang": -4.97, "segregation_energy_eV": {"r2SCAN": 0.02}, "r2SCAN": {"neighbours_ang": "3 P at 2.387, 2 In at 2.774, 1 In at 2.780", "bader_charge_e": 0.3, "gap_on_a_mesh_that_misses_the_band_edges_eV": 1.74}}, {"height_ang": 5.34, "segregation_energy_eV": {"r2SCAN": -0.003}, "r2SCAN": {"neighbours_ang": "3 P at 2.386, 3 In at 2.770", "bader_charge_e": 0.3, "gap_on_a_mesh_that_misses_the_band_edges_eV": 1.78}}, {"height_ang": -11.83, "role": "the reference", "stands_at_eV": 0.032, "r2SCAN": {"neighbours_ang": "3 P at 2.388, 3 In at 2.776", "bader_charge_e": 0.3, "gap_on_a_mesh_that_misses_the_band_edges_eV": 1.71}}, {"height_ang": 12.45, "segregation_energy_eV": {"r2SCAN": 0.016}, "r2SCAN": {"neighbours_ang": "1 P at 2.507, 1 P at 2.517, 2 P at 2.527, 1 In at 3.041, 2 In at 3.054, 2 In at 3.062, 1 In at 3.074", "bader_charge_e": 0.3, "gap_on_a_mesh_that_misses_the_band_edges_eV": 1.68}}], "clean_fault_r2SCAN": {"energy_mJ_per_m2": 17.8, "expansion_along_the_normal_ang": 0.016, "volume_for_each_site_ang3": 26.3}, "perfect_crystal_r2SCAN": {"space_group": "F-43m (216)", "unstrained_cell_to_which_the_indices_refer": {"a_ang": 5.946, "b_ang": 5.946, "c_ang": 5.946, "alpha": 90.0, "beta": 90.0, "gamma": 90.0}, "bulk_modulus_at_fixed_shape_and_sites_GPa": 70, "unstrained_gap_on_its_own_denser_mesh_eV": 0.94}, "structures_r2SCAN": {"about": "The atoms are those nearest the guest, in Å from it, with z along the fault's normal.", "cell_ang": [[12.614, -7.283, 0.0], [0.0, 14.566, 0.0], [0.0, 0.0, 27.482]], "at_a_height_of_-0.43_ang": ["Cu 0.000 0.000 0.000", "P 0.001 -2.370 -0.021", "P 2.052 1.186 -0.021", "P -2.052 1.187 -0.022", "In -2.229 -1.286 0.934", "In 2.231 -1.287 0.934", "In -0.001 2.577 0.934", "In 0.000 -2.428 -2.627", "In 2.105 1.217 -2.627", "In -2.105 1.217 -2.628", "P -2.105 -1.214 -3.466", "P 2.105 -1.214 -3.466", "P 0.000 2.432 -3.466", "P -2.114 -1.219 3.483", "P 2.118 -1.220 3.483", "P 0.002 2.446 3.482"], "at_the_reference": ["Cu 0.000 0.000 0.000", "P 1.494 -1.522 1.072", "P -0.571 2.056 1.072", "P -0.566 -0.325 -2.299", "In 1.622 0.937 2.046", "In 1.625 -1.613 -1.569", "In -0.586 2.216 -1.570", "P -2.675 -1.543 1.088", "In -2.706 -1.561 -1.493", "In -0.592 -2.788 1.972", "In -2.711 0.883 1.972", "P 3.668 2.119 1.087", "P 1.557 3.339 -2.367", "P 3.670 -0.319 -2.367", "In 3.635 2.100 -1.488"]}, "run_times": ["r²SCAN relaxation of the perfect crystal, in VASP (2 atoms): 128 s on 16 vCPUs (AMD EPYC).", "r²SCAN relaxation of a fault, with single points of it and of the perfect crystal, in VASP, 2 runs (16 to 28 atoms): 157 to 460 s each on 32 vCPUs (AMD EPYC).", "a search of a guest's sites and forms on the learned potential PET-MAD (192 atoms): 185 s on 16 vCPUs (AMD EPYC).", "r²SCAN runs of the wide cell without a guest, in VASP, 2 runs (192 atoms): 835 to 2,124 s each on 32 vCPUs (AMD EPYC).", "r²SCAN relaxation and single point of a guest at one site, in VASP, 19 runs (193 atoms): 4,319 to 16,745 s each on 32 vCPUs (AMD EPYC, Intel Xeon).", "HSE06 single points on r²SCAN's structures, in VASP, 2 runs (193 atoms): 3,141 to 3,440 s each on 32 vCPUs (AMD EPYC).", "PBEsol search for the perfect crystal's volume, in VASP (2 atoms): 20 s on 16 vCPUs (AMD EPYC).", "PBEsol single points on r²SCAN's structures, in VASP, 2 runs (193 atoms): 531 to 640 s each on 32 vCPUs (AMD EPYC, Intel Xeon)."]}